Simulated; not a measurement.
{"formula": "La3NpO8", "space_group": "Cmcm", "property": "magnetic ground state among collinear orders", "method": {"name": "r²SCAN", "program": "dft", "known_error": "On compounds of Ce, Yb and the actinides in our tests, it told rightly whether a magnet has a net moment or is an antiferromagnet in 29 of 41, and gave moments to 30 of 43 that have no magnetic order."}, "notes": ["The values leave out spin–orbit coupling.", "Where empty 5f levels set the gap, that in r²SCAN can be far narrower than a hybrid functional's, and we haven't tested it against measurement.", "With spin–orbit coupling a gap in r²SCAN is usually too narrow, so it needn't be nearer the real one than the gap without."], "structure": {"cell": {"a": 8.875, "b": 12.499, "c": 6.471}, "sites": [["La", "4c", 0, 0.1024, 0.25], ["La", "8g", 0.2182, 0.3922, 0.25], ["Np", "4c", 0, 0.6842, 0.25], ["O", "4c", 0, 0.5245, 0.25], ["O", "4c", 0, 0.8428, 0.25], ["O", "8e", 0.1622, 0, 0], ["O", "8f", 0, 0.3076, 0.0564], ["O", "8g", 0.2295, 0.6947, 0.25]], "relaxed_in": "r²SCAN", "starting_structure": "a guess, made by putting other elements into another crystal's structure, and relaxing or resizing it with learned potentials"}, "values": {"magnetic_order": "none", "kind_of_order_is_decided_in_this_method": true, "net_moment_μB_per_formula_unit": 0.0}, "ground_state": {"method": "r²SCAN", "program": "dft", "energy_above_hull_meV_per_atom": 29}, "notes_on_the_results": {"notes": ["No moments survive from a start with parallel spins."]}}